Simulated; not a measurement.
{"formula": "Ca5In4Sb5", "space_group": "P4nc", "property": "Bader charges", "method": {"name": "r²SCAN+rVV10, with Bader's analysis of the density", "program": "our DFT code", "known_error": "In our tests on over 100 crystals, our DFT code's and VASP's mean charges of an element differed by 0.01 e in the median, and by about 0.3 e at most, in perchlorates, where our DFT code's match a calculation with all the electrons."}, "notes": ["Sites are numbered by element in the order of the structure's list, and are given only where an element's atoms differ by 0.05 e or more.", "A Bader charge is not an oxidation state: in a salt it's usually smaller, and in an alloy it also counts how the atoms share the space.", "Our own script averages the atoms' charges, and gives any maximum of the density on a bond between two like atoms of a non-metal or metalloid to those atoms.", "Electrons between the atoms, as in an electride, count as an atom's unless the density has a maximum there.", "The values leave out spin–orbit coupling."], "structure": {"cell": {"a": 9.78, "c": 8.503}, "sites": [["Ca", "2a", 0, 0, 0], ["Ca", "8c", 0.0992, 0.3032, 0.324], ["In", "8c", 0.0774, 0.8063, 0.6694], ["Sb", "2a", 0, 0, 0.3615], ["Sb", "8c", 0.0904, 0.6869, -0.0056]], "relaxed_in": "r²SCAN+rVV10", "starting_structure": "a guess, made by putting other elements into a known structure and scaling its cell"}, "values": {"mean_charges_e": {"Ca": 1.41, "In": -0.08, "Sb": -1.35}, "charges_of_unlike_sites_e": {"Sb1": -1.53, "Sb2": -1.3}, "mean_basin_volumes_Å3": {"Ca": 15.7, "In": 27.4, "Sb": 43.7}}, "ground_state": {"method": "r²SCAN+rVV10", "program": "our DFT code", "energy_above_hull_meV_per_atom": 88, "magnetic_order": "none"}, "notes_on_the_results": {"notes": ["The remaining notes are on the crystal's structure and ground state.", "The ground state's Fermi level lies about 0.2 eV below a gap of about 0.5 eV, with 2 holes between them for every 28 atoms."]}, "run_times": {"this_property": ["Our DFT code, r²SCAN+rVV10 single point with Bader charges (28 atoms, 108 k-points): 1.7 min on 16 vCPUs (Intel Xeon)."]}}